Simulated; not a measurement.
{"material": "Fm-3m PbS(100) on P4/nmm BaHfN₂(001)", "family": "junctions of semiconductors and insulators", "design": {"substrate": "BaHfN2", "film": "PbS", "fit": 1}, "method": "One abrupt interface between two stoichiometric slabs in vacuum, at 0 K, with the film strained to the substrate. Indices are on the axes of each space group's standard setting. Each crystal was relaxed beforehand in r²SCAN+rVV10 in VASP. The learned potential PET-MAD ranked its faces and endings, and with D3 chose the arrangement, and but for magnetic metals and some other magnets set the film's thinning and inner displacements and each slab's far face, which DFT holds as they are. r²SCAN+rVV10 in our DFT code (PAW, 480 eV, dipole correction) relaxed up to 6 Å on each side of the interface, and the same atoms of each slab alone, for up to three pairs of endings. The values are those of the pair with the highest work of separation less the cost of its two cuts, which is the potential's less what the bare slabs gain in DFT. Band edges are those of the unstrained bulk crystals in HSE06, plus any spin–orbit shift, lined up by the atoms' potentials in each slab's middle, and followed to the interface along any field there. The spin–orbit shifts of PbS are HSE06's own, on that build. They're how far the whole zone's edges move, against the mean potential, when the coupling is turned on. The spin–orbit shifts of BaHfN₂ are from r²SCAN in VASP.", "check_against_measurements": {"summary": "The valence offsets were compared with published measurements on 103 pairs, whatever face was measured, and the conduction offsets on 40, many of them derived from measured gaps. They were 0.91 and 0.93 eV off (root mean square). Half of the valence offsets were within 0.38 eV, but 19 missed by over 1 eV, and the worst by 3.9 eV. Sorted afterwards, those with a face that is said to be made neutral by a partly filled plane, or with a warning of a field, did no better than predicting no change, and those with a gap of over 6 eV were about 1.2 eV off. The work and the dipole are unchecked. About a fifth of the library was added after this comparison: most of its magnets, ordered alloys and semimetals, every crystal of over 24 atoms, and those with Pr, Nd or a noble gas.", "properties": {"valence offset": {"bar": "missed, with a mean error in a change of 0.92 eV, against a bar of 0.35 and 1.76 for predicting no change", "least_change_taken_as_resolved": "0.95 eV"}, "conduction offset": {"bar": "missed, with a mean error in a change of 0.70 eV, against a bar of 0.35 and 1.42 for predicting no change", "least_change_taken_as_resolved": "0.95 eV"}}}, "known_limit": "Our DFT code often warns that a k-mesh, which is shifted off Γ, lacks the crystal's symmetry. For 107 bulk crystals with that warning, the HSE06 gaps were within 0.1 eV of VASP's. Its effect on the slabs is untested.", "warnings": ["Nothing tests how far the two crystals would react in time, or whether this interface could be grown. Other faces, endings or oxygen contents can give very different values."], "caution": "Some of these results are doubtful; see the notes after them.", "substrate": {"formula": "BaHfN2", "space_group": "P4/nmm", "lattice_lengths_A": [4.123, 4.123, 8.356], "face": "(001)", "cells_in_the_ending": 1, "outer_planes_before_relaxing": "BaN, Hf at 2.2 Å, N₂ at 2.9 Å", "on_the_relaxed_bare_face": "each element's outermost atom lies at a depth of 0.0 Å for Ba, 0.3 Å for N and 2.2 Å for Hf", "hse06_gap_eV": 2.14, "r2scan_rvv10_gap_without_spin_orbit_coupling_eV": 1.6, "spin_orbit_coupling_included": true, "bare_ionisation_energy_eV": 2.51, "bare_electron_affinity_eV": 0.37}, "film": {"formula": "PbS", "space_group": "Fm-3m", "lattice_lengths_A": [5.944, 5.944, 5.944], "face": "(100)", "cells_in_the_ending": 1, "outer_planes_before_relaxing": "PbS, PbS at 3.0 Å", "on_the_relaxed_bare_face": "each element's outermost atom lies at a depth of 0.0 Å for Pb and 0.1 Å for S", "note": "The lattice lengths are the unstrained crystal's, and the bare levels the strained film's.", "hse06_gap_eV": 0.3, "r2scan_rvv10_gap_without_spin_orbit_coupling_eV": 0.59, "spin_orbit_coupling_included": true, "bare_ionisation_energy_eV": 4.29, "bare_electron_affinity_eV": 3.99}, "fit": "1 cell of PbS(100) on 1 of BaHfN₂(001), with [01-1] along [100], in 17.0 Å² and 40 atoms; the film is strained by −1.9% and −1.9% in the plane and +0.8% along its normal", "values": {"valence_offset_eV": 0.85, "conduction_offset_eV": -0.99, "work_of_separation_J_per_m2": 1.01, "shortest_distance_across_A": 2.93, "interface_dipole_eV": 2.63, "alignment": "straddling (type I), with the lower conduction edge in PbS and the higher valence edge in PbS"}, "standard_errors": {}, "definitions": {"valence_offset_eV": "The film's valence edge less the substrate's.", "conduction_offset_eV": "The film's conduction edge less the substrate's.", "work_of_separation_J_per_m2": "The energy to part the interface into two relaxed slabs, with the film still strained.", "shortest_distance_across_A": "The shortest distance between an atom of the substrate and one of the film.", "interface_dipole_eV": "How far joining raises the film's levels against the substrate's, from where a common vacuum level puts them."}, "search": ["the learned potential PET-MAD, with D3's dispersion, relaxed 32 placings, and has a work of separation of 1.00 J/m² for this one", "BaHfN₂ ends, before relaxing and in one cell of its face, in BaN, Hf at 2.2 Å, N₂ at 2.9 Å", "PbS ends, before relaxing and in one cell of its face, in PbS, PbS at 3.0 Å"], "other_endings": [], "bonding": "shortest distance across 2.93 Å (Pb–N, the film's atom first); contacts within 1.17 times their covalent radii and 0.7 Å of both atoms' shortest: S–Ba 5.9 per nm² at 2.98 Å", "structure": {"cell_A": [[4.123, 0.0, 0.0], [0.0, 4.123, 0.0], [0.0, 0.0, 60.48]], "symbols": "Ba N Hf N N Hf N Ba Ba N Hf N N Hf N Ba Ba N Hf N N Hf N Ba Pb S Pb S Pb S Pb S Pb S Pb S Pb S Pb S", "substrate_atoms": 24, "positions_from_the_learned_potential_A": [[0.0, 2.06, 7.04], [2.05, 4.12, 7.39], [2.06, 4.12, 9.35], [0.0, 4.12, 10.07], [2.06, 2.06, 10.07], [0.0, 2.06, 10.78], [0.0, 2.06, 12.76], [2.06, 0.0, 12.98], [0.0, 2.06, 15.51], [2.06, 0.0, 15.73], [2.06, 0.0, 17.71], [0.0, 0.0, 18.42], [2.06, 2.06, 18.42], [0.0, 2.06, 19.14], [0.0, 2.06, 21.12], [2.06, 0.0, 21.33], [0.0, 2.06, 23.86], [2.06, 0.0, 24.08], [2.06, 0.0, 26.06], [0.0, 0.01, 26.78], [2.06, 2.07, 26.79], [0.0, 2.07, 27.5], [0.0, 2.07, 29.47], [2.06, 4.12, 29.63], [2.07, 4.12, 53.44], [0.01, 2.06, 53.37], [0.01, 2.06, 50.58], [2.07, 4.12, 50.64], [2.06, 4.12, 47.47], [0.0, 2.06, 47.47], [0.0, 2.06, 44.47], [2.06, 4.12, 44.47], [2.06, 4.12, 41.48], [0.0, 2.06, 41.48], [0.0, 2.06, 38.48], [2.06, 4.12, 38.48], [2.07, 4.12, 35.51], [0.01, 2.06, 35.46], [0.0, 2.06, 32.31], [2.08, 4.12, 32.59]], "relaxed_positions_A": [[0.0, 2.06, 7.04], [2.05, 4.12, 7.39], [2.06, 4.12, 9.35], [0.0, 4.12, 10.07], [2.06, 2.06, 10.07], [0.0, 2.06, 10.78], [0.0, 2.06, 12.76], [2.06, 0.0, 12.98], [0.0, 2.06, 15.51], [2.06, 0.0, 15.73], [2.06, 0.0, 17.71], [0.0, 0.0, 18.42], [2.06, 2.06, 18.42], [0.0, 2.06, 19.14], [0.0, 2.06, 21.12], [2.06, 0.0, 21.33], [0.0, 2.06, 23.86], [2.06, 0.0, 24.08], [2.06, 0.0, 26.06], [-0.0, 0.0, 26.77], [2.06, 2.06, 26.77], [-0.0, 2.06, 27.49], [0.0, 2.07, 29.46], [2.06, 4.12, 29.64], [2.07, 4.11, 53.44], [0.01, 2.06, 53.37], [0.01, 2.06, 50.58], [2.07, 4.12, 50.64], [2.07, 4.12, 47.47], [0.01, 2.06, 47.47], [0.01, 2.06, 44.48], [2.07, 4.12, 44.48], [2.07, 4.12, 41.48], [0.01, 2.06, 41.48], [0.01, 2.06, 38.49], [2.07, 4.12, 38.49], [2.07, 4.12, 35.54], [0.01, 2.06, 35.44], [0.0, 2.06, 32.39], [2.07, 4.12, 32.62]], "largest_force_eV_per_A": 0.015}, "notes_on_the_results": {"warnings": ["Spin–orbit coupling may close or invert PbS's gap, so its edges may be out by a few tenths of an eV.", "The comparison with measurements had no search of the whole zone, and took every spin–orbit shift from r²SCAN, so it doesn't test how the edges of PbS are found here."]}, "run_times": ["structure search with the learned potential PET-MAD and D3 (40 atoms): 65 s on 16 vCPUs (AMD EPYC).", "r²SCAN+rVV10 potentials and edges of a bulk crystal in our DFT code, 2 runs (2 to 8 atoms): 5 to 6 s each on 16 vCPUs (AMD EPYC).", "HSE06 band edges of a bulk crystal in our DFT code, 2 runs (2 to 8 atoms): 8 s each on 16 vCPUs (AMD EPYC, Intel Xeon).", "r²SCAN+rVV10 relaxation of a slab in our DFT code, 3 runs (16 to 40 atoms): 21 to 707 s each on 16 vCPUs (AMD EPYC, Intel Xeon).", "r²SCAN+rVV10 single point of a slab in our DFT code, 3 runs (16 to 40 atoms): 15 to 331 s each on 16 vCPUs (AMD EPYC, Intel Xeon).", "HSE06 band edges of BaHfN₂, at listed points and over the zone, in our DFT code (8 atoms): 14 s on 16 vCPUs (AMD EPYC).", "HSE06 band edges of PbS, at listed points and over the zone, in our DFT code (2 atoms): 9 s on 16 vCPUs (AMD EPYC).", "HSE06 band edges of PbS over the zone, without and with spin–orbit coupling, each started from r²SCAN, in our DFT code (2 atoms): 54 s on 16 vCPUs (Intel Xeon)."]}